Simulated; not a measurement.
{"material": "One layer of GaSe-type InS on one polar layer of α-In₂Se₃-type In₂S₃, in both of its polarities", "series": ["One layer of a semiconductor on one of α-In₂Se₃-type In₂S₃: the semiconductor, and with it the polar layer's strain changes", "One layer of GaSe-type InS on one polar layer: the polar layer, and with it that layer's strain changes"], "method": "Plane-wave PAW DFT in VASP, with static nuclei and a dipole correction, for a free-standing stack. It's relaxed in r²SCAN+rVV10 at 380 eV and 12×12 k-points, and again in each of rev-vdW-DF2 and optB86b-vdW, on that method's own lattice. The cell has 1×1 of the semiconductor, on its own lattice, over 1×1 of the polar layer, which is strained to fit it. Their lattices are 0° apart. HSE06-D3(BJ) gives single points on the r²SCAN+rVV10 structures, at 350 eV and 6×6 k-points. Levels are generalised Kohn–Sham ones, on the mesh and the lines of symmetry, or for HSE06 on its mesh and at the main method's edges and valleys. Spin–orbit coupling is left out unless it's named, and starts with spin were tried in r²SCAN+rVV10. Each layer's type of structure is assumed, and it may never have been made in that form. In each polarity, every registry in which the layers share a threefold axis was roughly relaxed in rev-vdW-DF2, with the semiconductor as it is and turned by 60°, and all methods take the lowest. No lower symmetry was tried. The FFT grids are set by hand, so that compared runs share them, and VASP warns wherever one is under its accurate size.", "definitions": "The binding energy is against the layers alone on the same lattice, per area of one interface, and a spacing is between the facing planes of atoms. The potential's step is the electrostatic potential in the vacuum above less that below, and so is positive where the dipole points up. An electron's vacuum level is that much higher below than above. The polarisation is the dipole per area, which is ε₀ times the step. The moved electrons are those that cross the middle of a gap as the layers are put together. A layer's edge is its highest filled or lowest empty state that lies mostly on its atoms, and is null if under 70% of that state does, if it may be a nearly free state, if the filled and empty bands cross, or if none was among the calculated bands.", "known_errors": ["These junctions weren't checked against measurements. The polar layer's strain moves its band edges, and a real junction would have a moiré in its place.", "These methods' gaps, HSE06's included, are usually under a free layer's quasiparticle gap, so they can close the gap, and move charge across it, where a real junction wouldn't."], "layers_from_the_bottom": [{"layer": "α-In₂Se₃-type In₂S₃", "structure": "of α-In₂Se₃'s type", "r²SCAN+rVV10": {"own_lattice_constant_A": 3.868, "strain_percent": -0.31, "size_of_its_own_step_V": 1.648}}, {"layer": "GaSe-type InS", "structure": "of GaSe's type", "r²SCAN+rVV10": {"own_lattice_constant_A": 3.856, "strain_percent": 0.0, "size_of_its_own_step_V": 0.0}}], "polarities": {"its dipole towards the semiconductor, which lies on its fourfold side": {"binding_energy_meV_per_A2": {"r²SCAN+rVV10": 15.0}, "spacing_A": {"r²SCAN+rVV10": 3.01, "rev-vdW-DF2": 2.9, "optB86b-vdW": 2.91}, "potential's_step_V": {"r²SCAN+rVV10": 1.634, "rev-vdW-DF2": 1.421, "optB86b-vdW": 1.436, "HSE06-D3(BJ)": 1.693}, "electrons_moved_up_to_the_semiconductor_1e12_per_cm2": {"r²SCAN+rVV10": [0.28]}, "gap_eV": {"r²SCAN+rVV10": 1.285, "rev-vdW-DF2": 0.789, "rev-vdW-DF2 with spin–orbit coupling": 0.789, "optB86b-vdW": 0.834, "HSE06": 1.728}, "valence_and_conduction_edges_against_the_vacuum_above_eV": {"r²SCAN+rVV10": [-5.76, -4.475], "rev-vdW-DF2": [-5.756, -4.966], "rev-vdW-DF2 with spin–orbit coupling": [-5.753, -4.964], "optB86b-vdW": [-5.703, -4.869], "HSE06": [-6.043, -4.315]}, "their_places": {"r²SCAN+rVV10": ["0.25 of the way from Γ to M, with 100% and 0% on the layers from the bottom", "Γ, with 30% and 70% on the layers from the bottom"], "rev-vdW-DF2 with spin–orbit coupling": ["0.29 of the way from Γ to M, with 100% and 0% on the layers from the bottom", "Γ, with 33% and 67% on the layers from the bottom"], "HSE06": ["0.25 of the way from Γ to M, with 100% and 0% on the layers from the bottom", "Γ, with 29% and 71% on the layers from the bottom"]}, "alignment": {"r²SCAN+rVV10": "mixed, with the valence edge on the polar layer and the conduction edge on both", "rev-vdW-DF2": "mixed, with the valence edge on the polar layer and the conduction edge on both", "rev-vdW-DF2 with spin–orbit coupling": "mixed, with the valence edge on the polar layer and the conduction edge on both", "optB86b-vdW": "mixed, with the valence edge on the polar layer and the conduction edge on both", "HSE06": "staggered, with the valence edge on the polar layer and the conduction edge on the semiconductor"}, "semiconductor's_valence_and_conduction_edges_over_the_polar_layer's_eV": {"r²SCAN+rVV10": [null, null], "rev-vdW-DF2": [null, null], "rev-vdW-DF2 with spin–orbit coupling": [null, null], "optB86b-vdW": [null, null], "HSE06": [null, null]}, "semiconductor's_edges_against_the_vacuum_below_the_polar_layer_eV": {"r²SCAN+rVV10": [null, null], "rev-vdW-DF2": [null, null], "rev-vdW-DF2 with spin–orbit coupling": [null, null], "optB86b-vdW": [null, null], "HSE06": [null, -6.007]}}, "its dipole away from the semiconductor, which lies on its sixfold side": {"binding_energy_meV_per_A2": {"r²SCAN+rVV10": 15.51}, "spacing_A": {"r²SCAN+rVV10": 2.98, "rev-vdW-DF2": 2.85, "optB86b-vdW": 2.86}, "potential's_step_V": {"r²SCAN+rVV10": -1.585, "rev-vdW-DF2": -1.322, "optB86b-vdW": -1.347, "HSE06-D3(BJ)": -1.666}, "electrons_moved_up_to_the_semiconductor_1e12_per_cm2": {"r²SCAN+rVV10": [-1.35]}, "gap_eV": {"r²SCAN+rVV10": 0.891, "rev-vdW-DF2": 0.564, "rev-vdW-DF2 with spin–orbit coupling": 0.56, "optB86b-vdW": 0.612, "HSE06": 1.271}, "valence_and_conduction_edges_against_the_vacuum_above_eV": {"r²SCAN+rVV10": [-6.563, -5.672], "rev-vdW-DF2": [-6.444, -5.88], "rev-vdW-DF2 with spin–orbit coupling": [-6.438, -5.878], "optB86b-vdW": [-6.43, -5.818], "HSE06": [-6.858, -5.587]}, "their_places": {"r²SCAN+rVV10": ["0.29 of the way from Γ to K, with 11% and 89% on the layers from the bottom", "Γ, with 95% and 5% on the layers from the bottom"], "rev-vdW-DF2 with spin–orbit coupling": ["0.30 of the way from Γ to K, with 16% and 84% on the layers from the bottom", "Γ, with 88% and 12% on the layers from the bottom"], "HSE06": ["0.29 of the way from Γ to K, with 10% and 90% on the layers from the bottom", "Γ, with 96% and 4% on the layers from the bottom"]}, "alignment": {"r²SCAN+rVV10": "staggered, with the valence edge on the semiconductor and the conduction edge on the polar layer", "rev-vdW-DF2": "staggered, with the valence edge on the semiconductor and the conduction edge on the polar layer", "rev-vdW-DF2 with spin–orbit coupling": "staggered, with the valence edge on the semiconductor and the conduction edge on the polar layer", "optB86b-vdW": "staggered, with the valence edge on the semiconductor and the conduction edge on the polar layer", "HSE06": "staggered, with the valence edge on the semiconductor and the conduction edge on the polar layer"}, "semiconductor's_valence_and_conduction_edges_over_the_polar_layer's_eV": {"r²SCAN+rVV10": [0.786, 1.263], "rev-vdW-DF2": [0.643, 1.002], "rev-vdW-DF2 with spin–orbit coupling": [0.647, 1.002], "optB86b-vdW": [0.629, 1.037], "HSE06": [0.851, 1.323]}, "semiconductor's_edges_against_the_vacuum_below_the_polar_layer_eV": {"r²SCAN+rVV10": [-4.978, -2.825], "rev-vdW-DF2": [-5.122, -3.556], "rev-vdW-DF2 with spin–orbit coupling": [-5.116, -3.555], "optB86b-vdW": [-5.083, -3.434], "HSE06": [-5.191, -2.598]}}}, "changes_as_the_dipole_turns_towards_the_semiconductor": {"energy_meV_per_A2": {"r²SCAN+rVV10": 0.51, "rev-vdW-DF2": 0.77, "optB86b-vdW": 0.66, "HSE06-D3(BJ)": 0.74}, "methods_agree_on_the_lower_polarity": "yes", "potential's_step_V": {"r²SCAN+rVV10": 3.219, "rev-vdW-DF2": 2.743, "optB86b-vdW": 2.783, "HSE06-D3(BJ)": 3.359}, "mean_electrostatic_potential_at_the_semiconductor's_atoms_over_the_polar_layer's_V": {"r²SCAN+rVV10": 1.583, "rev-vdW-DF2": 1.324, "rev-vdW-DF2 with spin–orbit coupling": 1.323, "optB86b-vdW": 1.348, "HSE06": 1.663}}, "r²SCAN+rVV10_structure_with_the_dipole_towards_the_semiconductor": {"cell_A": [[3.3392, -1.9279, 0.0], [3.3392, 1.9279, 0.0], [0.0, 0.0, 29.0]], "fractional_positions": {"S": "0.3333 0.3333 0.2497; 0.6667 0.6667 0.3477; 0.3333 0.3333 0.4696; 0.0000 0.0000 0.5734; 0.0000 0.0000 0.7512", "In": "0.0000 0.0000 0.2914; 0.6667 0.6667 0.4299; 0.6667 0.6667 0.6141; 0.6667 0.6667 0.7104"}}, "run_times": ["r²SCAN+rVV10 relaxation in VASP, 5 runs (4 to 5 atoms): 117 to 245 s each on 8 vCPUs (AMD EPYC, Intel Xeon).", "rev-vdW-DF2 relaxation in VASP, 17 runs (4 to 9 atoms): 42 to 665 s each on 8 vCPUs (AMD EPYC, Intel Xeon).", "r²SCAN+rVV10 relaxation in VASP, 2 runs (9 atoms): 440 s each on 16 vCPUs (AMD EPYC).", "r²SCAN+rVV10 single point and bands in VASP, 2 runs (9 atoms): 175 to 240 s each on 16 vCPUs (AMD EPYC).", "r²SCAN+rVV10 single points in VASP (4 atoms): 206 s on 8 vCPUs (AMD EPYC).", "rev-vdW-DF2 single point and bands in VASP, 2 runs (9 atoms): 114 to 160 s each on 16 vCPUs (AMD EPYC).", "rev-vdW-DF2 single point and bands with spin–orbit coupling in VASP, 2 runs (9 atoms): 351 to 379 s each on 32 vCPUs (AMD EPYC).", "rev-vdW-DF2 single points in VASP (4 atoms): 179 s on 8 vCPUs (Intel Xeon).", "optB86b-vdW relaxation in VASP, 5 runs (4 to 9 atoms): 122 to 315 s each on 8 vCPUs (AMD EPYC).", "optB86b-vdW single point and bands in VASP, 2 runs (9 atoms): 83 to 124 s each on 16 vCPUs (AMD EPYC).", "optB86b-vdW single points in VASP (4 atoms): 122 s on 8 vCPUs (AMD EPYC).", "r²SCAN+rVV10 single points with spin in VASP, 2 runs (9 atoms): 278 to 376 s each on 16 vCPUs (AMD EPYC).", "r²SCAN+rVV10 single points of the layers, together and alone, in VASP, 2 runs (9 atoms): 269 to 609 s each on 16 vCPUs (AMD EPYC).", "HSE06-D3(BJ) single point in VASP, 2 runs (9 atoms): 396 to 524 s each on 32 vCPUs (AMD EPYC)."]}